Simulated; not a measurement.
{"property": "structure and energy of a dislocation's core", "host": "Ge", "host_structure": "diamond-cubic", "dislocation": "perfect 60° dislocation", "burgers_vector": "1/2⟨110⟩, 4.02 Å long", "line": "⟨110⟩", "glide_plane": "{111}", "form": "another bonding, which relaxed from the start 'shuffle set, reconstructed', split or spread over 7 Å", "series": "The perfect 60° dislocation by host and by form, and the dislocations of Ge.", "cell": "A periodic cell of 288 atoms, 8.0 Å long along the line, has two straight dislocations of opposite sign. Each lies 17 Å from the nearest other, and the cell was strained to cancel its mean stress, except along the line. They were begun undissociated, and the cell is too small for widely split partials.", "method": "Plane-wave PAW DFT, at 0 K, with no vibrations or spin–orbit coupling. Every run has a cutoff of 330 eV (the middle of its fade, and below the program's default for many elements), with the DFT code's larger frozen core for Ge, and Gaussian smearing of 0.01 eV. r²SCAN relaxed the structures, at its own lattice. The values in HSE06 and a dielectric-dependent r²SCAN hybrid (5.6% exact exchange, which is 1/ε∞ in r²SCAN) are single points on those. Each supercell's energy follows the DFT code's search for lower electronic states, magnetic ones included. Forces are under 0.005 eV/Å on a 1×1×2 k-mesh that is shifted by a quarter step. The final energies and bands are on Γ-centred meshes, of 1×1×6 in r²SCAN, and 1×1×4 in HSE06 and the dielectric-dependent r²SCAN hybrid.", "search": "Classical potentials, fitted to other crystals of this sort or to this one, relaxed 9527 starts from elasticity, some after heating. DFT relaxed 4 of their low or well-known forms. The learned potential PET-MAD then relaxed 320 random leaps from the lowest, and DFT relaxed 1 of its other forms. Only neutral cells of this period were tried.", "definition": "Energies are for each Å of one dislocation, as the mean of the two. The excess is over the same atoms in the perfect crystal, and depends on this cell. The core's energy is that less the array's anisotropic elastic energy, such that a lone dipole of width d along x has 2 E_core + 2 K ln(d/b). So it depends on the choice of b as the core's radius. The excess volume is the cell's over the crystal's for the same atoms, at the crystal's length along the line. It includes the change that would cancel the relaxation's leftover stress, by linear elasticity. Forms are compared by the core's energy, with r²SCAN's elastic energies in every method.", "known_errors": "This kind of calculation missed its check against measurements. Only 4 of 11 HSE06 level depths were within a factor of 1.5 (median error 61%), and those of partials in CdTe, ZnSe and GaN, which charge each other in these cells, were 680–850% too deep. r²SCAN matched 9 of 11 imaged forms, no better than guessing, missing AlN's edge and GaN's mixed core. Two spacings in CdTe were 1% and 11% too wide. Energies and bond lengths are unchecked. For the lowest forms of 12 partials and Lomer dislocations, a cell with 1.8 times the atoms changed the core's energy by 0.005 eV/Å (2%) on average, and the array's HSE06 gap by 0.05 eV (5%). Split and metallic cores can change several times as much. In 19 random cases, twice as many leaps from another seed found a lower form twice, by up to 0.015 eV/Å (4%), and once missed the first search's, by 0.07 eV/Å (12%). In 58 tests of r²SCAN, PBEsol and RPBE on small cells, these settings gave forces within 0.5% of those at 600 eV with the default cores.", "doubts": ["Some of these results are doubtful; see the notes after them."], "excess_energy_eV_per_ang": {"r²SCAN": 1.023, "HSE06": 1.059, "dielectric-dependent r²SCAN hybrid": 1.059}, "in_r²SCAN": {"core_energy_eV_per_ang": 0.293, "elastic_energy_eV_per_ang": 0.73, "prefactor_K_eV_per_ang": 0.515, "excess_volume_ang3_per_ang": 1.8, "crystal": {"lattice_ang": {"a": 5.678}, "stiffness_GPa": {"C11": 126, "C12": 44, "C44": 67}}}, "forms": {"energy_over_r²SCAN's_lowest_form_eV_per_ang": {"glide set, with a 5/7 ring and its core atoms paired along the line (rings as seen along the line)": {"r²SCAN": 0.0, "HSE06": 0.0, "dielectric-dependent r²SCAN hybrid": 0.0}, "glide set, with a 5/7 ring and a single period (rings as seen along the line)": {"r²SCAN": 0.085, "HSE06": 0.107, "dielectric-dependent r²SCAN hybrid": 0.093}, "another bonding, which relaxed from the start 'shuffle set, reconstructed', split or spread over 7 Å": {"r²SCAN": 0.095, "HSE06": 0.116, "dielectric-dependent r²SCAN hybrid": 0.102}}, "caution": "Some of these results are doubtful; see the notes after them.", "starts_that_gave_no_form_of_their_own": {"shuffle set, with a fivefold column": "It became like the form: shuffle set, reconstructed, split or spread over 6 Å."}, "notes_on_the_results": {"caution": ["The forms' two cores ended from 18 to 22 Å apart along x. The elastic term makes up for that only roughly: one 60° core of Si differed by 0.06 eV/Å (18%) between 17 and 21 Å."]}}, "Kohn_Sham_levels": {"about": "In eV above the perfect crystal's valence edge, as the potential at the atoms farthest from the cores places it, and at the mesh's k-points. They include the shifts from the array's strain. Where has_gap is false, bands overlap or are partly filled. bands has up to four filled and four empty ones that reach into the gap (in a magnetic cell each is one spin's), each as its lowest and highest level, its filling, and at its end nearest mid-gap its shares within 2.3 bonds of each core (where an even spread gives 0.11).", "r²SCAN": {"crystal's_gap": 0.34, "highest_filled_level": 0.01, "lowest_empty_level": 0.08, "has_gap": true}, "HSE06": {"crystal's_gap": 0.77, "highest_filled_level": 0.17, "lowest_empty_level": 0.2, "has_gap": true, "sum_of_the_moments'_sizes_muB": 0.76, "bands": [[-0.03, 0.17, 0.99, 0.24, 0.24], [-0.02, 0.17, 0.99, 0.24, 0.24], [0.2, 0.35, 0.01, 0.14, 0.14], [0.2, 0.35, 0.01, 0.14, 0.14], [0.34, 0.55, 0.0, 0.32, 0.33], [0.34, 0.55, 0.0, 0.33, 0.32]]}, "dielectric-dependent r²SCAN hybrid": {"crystal's_gap": 0.59, "highest_filled_level": 0.07, "lowest_empty_level": 0.22, "has_gap": true}}, "structure_in_r²SCAN": {"about": "z is along the line, and y normal to {111}. The atoms nearest to a core are given as element, x, y and z in Å from its middle, and Löwdin charge in e (less the cell's mean). Atoms count as bonded within 1.2 times the crystal's bond.", "cell_ang": [[18.93, -19.69, -1.08], [22.91, 19.69, 0.36], [0.0, 0.0, 8.03]], "one of the two cores": {"period_ang": 4.02, "in_8.03_ang_of_line": {"rings_of_3_4_5_or_7_atoms": {"5": 8, "7": 4}, "atoms_without_their_four_usual_neighbours": {"Ge bonded to 3 Ge": 2}}, "shortest_and_longest_bonds_ang": {"Ge–Ge": [2.39, 2.61]}, "least_and_greatest_bond_angle_deg": [89, 152], "least_and_greatest_Voronoi_volume_percent_over_the_crystal's": [-6.7, 13.3], "atoms": ["Ge -0.28 -0.08 0.69 -0.01", "Ge -0.28 -0.08 4.71 -0.01", "Ge 0.09 -1.53 2.72 -0.01", "Ge 0.09 -1.53 6.73 -0.01", "Ge 1.90 1.07 5.09 0.02", "Ge 1.90 1.07 1.07 0.02", "Ge -2.79 -0.05 0.50 0.03", "Ge -2.79 -0.05 4.51 0.03", "Ge 3.00 0.22 7.09 0.00", "Ge 3.00 0.22 3.08 0.00", "Ge -1.11 2.98 3.68 -0.10", "Ge -1.11 2.98 7.69 -0.10", "Ge 2.44 -2.14 6.95 -0.01", "Ge 2.44 -2.14 2.94 -0.01", "Ge -1.60 -3.28 2.63 -0.02", "Ge -1.60 -3.28 6.64 -0.02", "Ge -2.83 -2.55 0.59 0.01", "Ge -2.83 -2.55 4.61 0.01", "Ge 2.16 3.44 5.40 -0.01", "Ge 2.16 3.44 1.39 -0.01", "Ge -4.00 0.78 2.44 0.01", "Ge -4.00 0.78 6.45 0.01", "Ge 1.01 4.15 7.45 0.00", "Ge 1.01 4.15 3.43 0.00", "Ge -2.14 3.97 5.71 -0.01", "Ge -2.14 3.97 1.70 -0.01", "Ge 3.31 -3.22 4.95 0.00", "Ge 3.31 -3.22 0.93 0.00"]}}, "notes_on_the_results": {"doubts": ["In r²SCAN this cell has little or no gap, so its energy and structure may depend on the few k-points along the line, and a hybrid's gap or moments there can be false.", "A core is split or spread over 7 Å, so its parts lie nearer to the other dislocation than its middle does, and its energy depends on this cell more than a compact one's.", "The DFT code warned of gap_may_close in HSE06 and the dielectric-dependent r²SCAN hybrid."]}, "run_times": ["r²SCAN relaxations of a clean dipole's atoms and cell, in the DFT code, 2 runs (288 atoms): 425 to 1,527 s each on 16 vCPUs (AMD EPYC).", "r²SCAN band edges of a clean dipole, in the DFT code, 2 runs (288 atoms): 79 to 191 s each on 16 vCPUs (AMD EPYC).", "r²SCAN band edges of a clean dipole, in the DFT code (288 atoms): 61 s on one H200.", "r²SCAN single point of a clean dipole, with a search for lower electronic states, in the DFT code (288 atoms): 495 s on 16 vCPUs (AMD EPYC).", "HSE06 single point of a clean dipole, with a search for lower electronic states, in the DFT code (288 atoms): 101 s on one H200.", "dielectric-dependent r²SCAN hybrid single point of a clean dipole, with a search for lower electronic states, in the DFT code (288 atoms): 60 s on one H200.", "a search for other forms of the cores, with the learned potential PET-MAD, 2 runs (288 atoms): 481 to 486 s each on 16 vCPUs (AMD EPYC, Intel Xeon).", "r²SCAN single point of the perfect supercell, with a search for lower electronic states, in the DFT code (288 atoms): 203 s on 16 vCPUs (AMD EPYC).", "HSE06 single point of the perfect supercell, with a search for lower electronic states, in the DFT code (288 atoms): 20 s on one H100.", "dielectric-dependent r²SCAN hybrid single point of the perfect supercell, with a search for lower electronic states, in the DFT code (288 atoms): 26 s on one H100."]}